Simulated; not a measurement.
{"formula": "YPt5Sn2", "space_group": "Immm", "property": "electric field gradients and quadrupole couplings", "method": {"name": "r²SCAN", "program": "dft", "known_error": "These runs use's own PAW data, which differ from the ground state's."}, "notes": ["The gradients are for atoms at rest. Vzz is the tensor's principal value of largest size. A site's number counts its element's sites in the structure's order.", "Spin–orbit coupling is left out, which can move the gradients at and beside Pt and Sn. In our tests it moved some heavy elements' by next to nothing, and Bi's in Bi₂Se₃ by over half."], "caution": "Some of these results are doubtful; see the notes after them.", "values": {"sites": {"Y": {"Vzz_1e21_V_per_m2": 7.82, "asymmetry": 0.7}, "Pt1": {"Vzz_1e21_V_per_m2": 21.0, "asymmetry": 0.27, "Vzz_axis": "along b (towards a neighbouring Y)"}, "Pt2": {"Vzz_1e21_V_per_m2": -17.6, "asymmetry": 0.06, "Vzz_axis": "towards a neighbouring Pt"}, "Sn": {"Vzz_1e21_V_per_m2": -20.2, "asymmetry": 0.03}}}, "structure": {"cell": {"a": 4.204, "b": 5.647, "c": 12.86}, "sites": [["Y", "2a", 0, 0, 0], ["Pt", "2d", 0.5, 0, 0.5], ["Pt", "8l", 0, 0.2426, 0.3854], ["Sn", "4j", 0.5, 0, 0.2861]], "relaxed_in": "r²SCAN", "starting_structure": "a guess, made by putting other elements into a known structure and scaling its cell"}, "ground_state": {"method": "r²SCAN", "program": "dft", "energy_above_hull_meV_per_atom": 73, "magnetic_order": "none"}, "notes_on_the_results": {"notes": ["By Löwdin's projections in the DFT code, Pt1's d orbitals hold 9.09 electrons, and dxy + dx²−y² − (dxz + dyz)/2 − dz² is −0.01, with z along the axis of Vzz; Pt2's d orbitals hold 9.09 electrons, and dxy + dx²−y² − (dxz + dyz)/2 − dz² is +0.07, with z along the axis of Vzz. These counts move charge from anions to cations, so they compare only between sites with like neighbours, and to about 0.03 electron. A positive imbalance makes Vzz more positive, but uneven p orbitals, which aren't counted, often outweigh it.", "The gradient at Pt1 and Pt2 is what is left of large parts that cancel.", "At Y and Sn, a coarser mesh of k-points may change the gradient by up to a quarter, or by 0.04 × 10²¹ V/m² where it is small.", "We haven't compared a gradient at Pt1 and Pt2 with measurement, so the known error doesn't cover it.", "The remaining notes are on the crystal's structure and ground state.", "The crystal's relaxation moved far from the starting structure."]}, "run_times": {"this_property": ["r²SCAN single point with electric field gradients (8 atoms, 2,560 k-points): 4.5 min on 4 vCPUs (Intel Xeon).", "r²SCAN single point with electric field gradients on a coarser k-mesh as a check (8 atoms, 1,296 k-points): 58 s on 4 vCPUs (Intel Xeon).", "r²SCAN single point (8 atoms, 576 k-points): 30 s on 4 vCPUs (AMD EPYC).", "Together these used 24 vCPU-minutes."]}}